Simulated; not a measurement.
{"film": "amorphous In–Ga oxide (In:Ga = 2:1)", "defect": "an added N₂ molecule", "series": "N₂ molecules in amorphous In–Ga oxide (In:Ga = 2:1), from site to site", "method": "Plane-wave PAW DFT in our DFT code, at the one k-point (¼, ¼, ¼) and at the film's own fixed lattice. r²SCAN found the structures, with the middle of a smooth cutoff at 330 eV in the searches and then at 540 eV. HSE06, DD-PBE0 and HISS are single points at those structures, at 510 eV. DD-PBE0 has 1/ε∞ = 0.259 of exact exchange, by the film's calculated ε∞, and HISS is a double range-separated hybrid. An even number of electrons was relaxed without spin, and then tested for a lower magnetic state in r²SCAN, but not in the hybrids. \"HSE06, relaxed\" is no single point, but has each structure converged again in HSE06. At each charge DFT relaxed starting structures about the site. Where a first round of those gave a form of the wanted sort, with an even number of electrons, a learned potential proposed more. The lowest form of that sort was taken, which needn't be the lowest in the cell. Where hops were searched, it then settled, step by step, into any lower minimum that it reaches with its charge kept, either over less than 0.2 eV or, if that minimum is no hop away, by a way no higher than its lowest hop. The film wasn't annealed about it. Only whole, neutral N₂ was searched. The first starts lay within about 3.5 Å of the chosen O, and were followed wherever they relaxed to. No dispersion correction was added, which would lower a molecule's energy in the film. Its turning and rattling are treated as harmonic vibrations, which is crude in a wide void. A hop moves the defect by over 1.5 Å, or changes which anions are bonded to each other. It keeps its charge all the way, and in r²SCAN has a barrier back of at least 0.15 eV. Ways on which the charge leaves for a band weren't aimed at, and don't count. A hop may only cross the void that it's in, and leaving that can take several times as much, so the lowest doesn't show how mobile it is. It starts beside its cell's widest void, so the barriers to leaving that are probably higher than those between narrower places. A hop's barrier is r²SCAN's highest saddle over the start, with no zero-point energy or correction for images. Where it has several, those within 0.1 eV of that one were tested too, and some lower ones, as where its prefactor is large. Its rate adds the waiting time over any of them that lengthens the wait by a quarter or more in some method. An untested one may still be the slowest. A rate is along that one way, and counts no time in any minimum but the start. A hop's end may fall further. A single hop may be undone, so these aren't the activation energies of diffusion. Climbing-image nudged elastic bands (NEBs) ran towards the likeliest neighbouring minima. A saddle was sought at each hump, and any that converged was relaxed down both sides, until saddles, or NEBs with no hump, joined the two ends, or a few rounds had run. The lowest hops found are given, with each sort of end in turn. Rates are from harmonic transition-state theory with quantum modes and no thermal expansion, times Skodje and Truhlar's tunnelling factor for a parabolic barrier. A prefactor is one saddle's rate divided by exp(−barrier/kT), so it includes the zero-point energy, which the barrier leaves out. Every method's rate has r²SCAN's prefactor, in which any other mode within 15 cm⁻¹ of zero counts as 15. The modes are the whole cell's, at the lower cutoff. Structures and charges are r²SCAN's. A way that was still unjoined after a few rounds of NEBs was dropped, unless those put it under every joined hop, in which case more were run. In, Ga and Zn count as bonded to O, F or N within 2.65, 2.35 and 2.5 Å, and to Cl within 0.35 more. Two anions are bonded within 2.1 Å, or 2.3 with Cl. A metal's count of O leaves out an added O₂. Its bond to O is broken or made if it passes that length by 0.15 Å on both sides.", "film's_making": "The film is modelled by 8 cubic, periodic and stoichiometric cells of 180 atoms, with no surface and no hydrogen of their own. A learned potential cooled each from a melt, at 10 K/ps from 1,900 to 700 K, at no pressure. r²SCAN relaxed the cells to zero pressure, though a cube keeps a shear stress of about 1 GPa, and aged them: it put a vacancy (neutral, and +2) or a proton at each O, or a hydride beside each metal atom, relaxed, undid that and relaxed again, and kept any form that was over 0.04 eV lower with no O–O or metal–metal bond. A wider search can still find lower ones. A sputtered or ALD film isn't made so, and its structure may differ.", "known_errors": "At 14 sites of seven such defects in two compositions, r²SCAN's search was repeated with about twice the starts and paths. Two, of F and Cl in an O's place, found lower starts and hadn't ended. Of the others' 14 lowest barriers, eight stayed within 0.05 eV, and six fell, by 3 to 23%, so a lower hop is often missed. Converged again in cells four times as large, in r²SCAN at the lower cutoff, 13 barriers moved by 0.06 eV (root mean square; 4% of their mean), and one of them by about 20%. Another, which moves 26 atoms, didn't converge there. At the same structures, 94 r²SCAN barriers, none of them O₂'s, differed in VASP by 0.05 eV (root mean square; 4% of their mean), and the oxide ion's by 9%. Against the RPA at the same structures, 131 barriers of F, Cl, N₂ and the oxide ion differed by 8% in r²SCAN, 4% in HSE06, 5% in DD-PBE0 and 14% in HISS (root mean squares, over their mean of 1.3 eV). These defects' prefactors weren't tested, and nor was the harmonic approximation.", "lab_check": "We know of no measured barrier or rate that is surely this defect's, so these values are unchecked.", "cell": {"atoms": "In48 Ga24 O108", "side_Å": 13.2, "film's_density_g/cm³": 6.44}, "site": "cell 5, site 177, an O that was chosen beside its cell's widest void", "charges": [{"charge": "0", "start": {"it_is": "an N₂ molecule", "bonds": ["N–N at 1.098 Å"], "its_anions": [{"atom": "N", "its_metals_(and_how_many_O_each_has)": "none", "Bader_charge_e": -0.09}, {"atom": "N", "its_metals_(and_how_many_O_each_has)": "none", "Bader_charge_e": -0.08}]}, "search": "12 relaxations at neighbouring places, 16 NEBs and 9 saddles, some of which may be the same", "hops": [{"hop": "N₂ moves to another place", "its_move_Å": 4.13, "saddles_on_the_way": 2, "film's_change": {"furthest_move": "N by 4.25 Å", "move_over_0.5_Å": "2 N, 9 O and 1 In", "bonds_broken": "7 In–O and 1 Ga–O", "bonds_made": "5 In–O and 1 Ga–O"}, "saddle": {"its_unstable_mode_moves_most": "N", "bonds": ["N–N at 1.104 Å"], "its_anions": [{"atom": "N", "its_metals_(and_how_many_O_each_has)": "none", "Bader_charge_e": 0.03}, {"atom": "N", "its_metals_(and_how_many_O_each_has)": "In at 2.41 Å (4 O)", "Bader_charge_e": -0.15}], "atoms_within_3.5_Å_of_the_moving_N_xyz": "N 0.00 0.00 0.00; N -0.70 -0.36 0.78; In 1.14 1.56 1.45; O -1.07 2.28 -0.35; O 0.19 -2.58 0.01; O -2.60 -0.63 -0.50; O 1.65 -0.35 2.22; Ga 1.45 -2.09 1.35; In -1.43 -1.98 -1.53; O -0.81 1.48 2.46; O 1.82 2.39 -0.37; O -1.20 0.00 -2.88; In -2.57 1.14 -1.48; Ga 0.30 2.99 -1.28", "imaginary_wavenumber_cm⁻¹": 67}, "end": {"it_is": "an N₂ molecule", "bonds": ["N–N at 1.095 Å"], "its_anions": [{"atom": "N", "its_metals_(and_how_many_O_each_has)": "In at 2.43 Å (5 O)", "Bader_charge_e": -0.12}, {"atom": "N", "its_metals_(and_how_many_O_each_has)": "none", "Bader_charge_e": 0.0}]}, "end_over_the_start_eV": {"r²SCAN": -0.38, "HSE06": -0.21, "DD-PBE0": -0.2, "HISS": -0.04, "HSE06, relaxed": -0.2}, "barrier_eV": {"r²SCAN": 1.1, "HSE06": 1.23, "DD-PBE0": 1.23, "HISS": 1.39, "HSE06, relaxed": 1.22}, "barrier's_range_across_methods": {"eV": 0.29, "percent_of_their_mean": 23}, "zero-point_change_eV": -0.04, "rates": {"100 °C": {"prefactor_THz": 6.2, "log10_of_the_rate_per_second": {"r²SCAN": -2.1, "HSE06": -3.8, "DD-PBE0": -3.9, "HISS": -5.9, "HSE06, relaxed": -3.7}, "range_in_decades": 3.9}, "250 °C": {"prefactor_THz": 4.9, "log10_of_the_rate_per_second": {"r²SCAN": 2.1, "HSE06": 0.8, "DD-PBE0": 0.8, "HISS": -0.7, "HSE06, relaxed": 0.9}, "range_in_decades": 2.7}, "400 °C": {"prefactor_THz": 4.4, "log10_of_the_rate_per_second": {"r²SCAN": 4.4, "HSE06": 3.4, "DD-PBE0": 3.4, "HISS": 2.3, "HSE06, relaxed": 3.5}, "range_in_decades": 2.1}}}], "barriers_of_the_other_hops_that_were_found,_in_r²SCAN_at_the_lower_cutoff_eV": [2.54, 3.25], "notes": ["r²SCAN's search also met a minimum 0.38 eV under the start, with the defect 4.1 Å away and 12 of the atoms moved by over 0.5 Å."]}], "note_on_the_runs": "A run of rough relaxations has up to four, with the time of all and the steps of the longest.", "run_times": ["rough r²SCAN relaxations of a search, in our DFT code, 3 runs (182 atoms): 771 to 1,499 s each on 4 vCPUs (AMD EPYC, AMD EPYC 9755, Intel Xeon).", "rough r²SCAN bands, with their saddles and descents, in our DFT code, 16 runs (182 atoms): 490 to 5,013 s each on 4 vCPUs (AMD EPYC, AMD EPYC 9755, Intel Xeon).", "r²SCAN saddle search and single point, in our DFT code (182 atoms): 354 s on 8 vCPUs (AMD EPYC 9755).", "single points in HSE06, DD-PBE0, HISS, with the search for lower states, in our DFT code, 2 runs (182 atoms): 40 to 41 s each on one H100.", "HSE06 saddle search and single point, in our DFT code (182 atoms): 36 s on one H100.", "r²SCAN relaxation and single point, in our DFT code (182 atoms): 410 s on 8 vCPUs (AMD EPYC 9755).", "HSE06 relaxation and single point, in our DFT code (182 atoms): 23 s on one H100.", "the whole cell's rough r²SCAN force constants, by finite differences, in our DFT code, 2 runs (182 atoms): 256 to 292 s each on one H100."]}